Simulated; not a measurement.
{"material": "Fm-3m TbN(100) on Pnma CaH₂(100)", "family": "junctions of semiconductors and insulators", "design": {"substrate": "CaH2", "film": "TbN", "fit": 1}, "method": "One abrupt interface between two stoichiometric slabs in vacuum, at 0 K, with the film strained to the substrate. Each crystal was relaxed beforehand in r²SCAN+rVV10 in VASP. The learned potential PET-MAD ranked its faces and endings, and with D3 chose the arrangement, and but for a ferromagnet set the film's thinning and inner displacements and each slab's far face, which DFT holds as they are. r²SCAN+rVV10 in our DFT code (PAW, 480 eV, dipole correction) relaxed up to 6 Å on each side of the interface, and the same atoms of each slab alone, for up to three pairs of endings. The values are those of the pair with the highest work of separation less what its two cuts cost in the potential. Band edges are those of the unstrained bulk crystals in HSE06, plus any spin–orbit shift from r²SCAN in VASP, lined up by the atoms' potentials in each slab's middle, and followed to the interface along any field there.", "check_against_measurements": {"summary": "The valence offsets were compared with published measurements on 103 pairs, whatever face was measured, and the conduction offsets on 40, many of them derived from measured gaps. They were 0.91 and 0.93 eV off (root mean square). Half of the valence offsets were within 0.38 eV, but 19 missed by over 1 eV, and the worst by 3.9 eV. Sorted afterwards, those with a face that is said to be made neutral by a partly filled plane, or with a warning of a field, did no better than predicting no change, and those with a gap of over 6 eV were about 1.2 eV off. The work and the dipole are unchecked. About a fifth of the library was added after this comparison: most of its magnets, ordered alloys and semimetals, every crystal of over 24 atoms, and those with Pr, Nd or a noble gas.", "properties": {"valence offset": {"bar": "missed, with a mean error in a change of 0.92 eV, against a bar of 0.35 and 1.76 for predicting no change", "least_change_taken_as_resolved": "0.95 eV"}, "conduction offset": {"bar": "missed, with a mean error in a change of 0.70 eV, against a bar of 0.35 and 1.42 for predicting no change", "least_change_taken_as_resolved": "0.95 eV"}}}, "known_limit": "Where our DFT code holds a lanthanide's 4f shell in the core, it uses pslibrary's PAW files with an added f projector. That projector was set by agreement with VASP, so a repeat in VASP isn't wholly independent.", "warnings": ["The 4f electrons of Tb are held in the core, as for a trivalent atom.", "Nothing tests whether the two crystals would react, or whether this interface could be grown. Other faces, endings or oxygen contents can give very different values."], "substrate": {"formula": "CaH2", "space_group": "Pnma", "lattice_lengths_A": [5.885, 3.543, 6.763], "face": "(100)", "cells_in_the_ending": 1, "outer_planes_before_relaxing": "H, H at 0.7 Å, Ca₂ at 1.3 Å, H at 1.9 Å", "hse06_gap_eV": 4.13, "spin_orbit_coupling_included": false, "bare_ionisation_energy_eV": 5.92, "bare_electron_affinity_eV": 1.79}, "film": {"formula": "TbN", "space_group": "Fm-3m", "lattice_lengths_A": [4.916, 4.916, 4.916], "face": "(100)", "cells_in_the_ending": 1, "outer_planes_before_relaxing": "TbN, TbN at 2.5 Å", "hse06_gap_eV": 0.73, "spin_orbit_coupling_included": true, "bare_ionisation_energy_eV": 3.77, "bare_electron_affinity_eV": 3.04}, "fit": "2 cells of TbN(100) on 1 of CaH₂(100), with [011] along [010], in 24.0 Å² and 78 atoms; the film is strained by +1.9% and −2.7% in the plane and +0.3% along its normal", "values": {"valence_offset_eV": 1.31, "conduction_offset_eV": -2.09, "work_of_separation_J_per_m2": 1.33, "shortest_distance_across_A": 2.22, "interface_dipole_eV": -0.84, "alignment": "straddling (type I), with the lower conduction edge in TbN and the higher valence edge in TbN"}, "standard_errors": {}, "definitions": {"valence_offset_eV": "The film's valence edge less the substrate's.", "conduction_offset_eV": "The film's conduction edge less the substrate's.", "work_of_separation_J_per_m2": "The energy to part the interface into two relaxed slabs, with the film still strained.", "shortest_distance_across_A": "The shortest distance between an atom of the substrate and one of the film.", "interface_dipole_eV": "How far joining raises the film's levels against the substrate's, from where a common vacuum level puts them."}, "search": ["the learned potential PET-MAD, with D3's dispersion, relaxed 32 placings, and has a work of separation of 1.40 J/m² for this one", "CaH₂ ends, before relaxing and in one cell of its face, in H, H at 0.7 Å, Ca₂ at 1.3 Å, H at 1.9 Å", "TbN ends, before relaxing and in one cell of its face, in TbN, TbN at 2.5 Å", "the potential has no spin, and was given Y in place of Tb"], "other_endings": [], "bonding": "shortest distance across 2.22 Å (Tb–H, the film's atom first); contacts within 1.17 times their covalent radii and 0.7 Å of both atoms' shortest: Tb–H 8.3 per nm² at 2.22–2.29 Å, N–Ca 4.2 per nm² at 2.78 Å", "structure": {"cell_A": [[3.543, 0.0, 0.0], [0.0, 6.763, 0.0], [0.0, 0.0, 56.0]], "symbols": "H H Ca Ca H H H H Ca Ca H H H H Ca Ca H H H H Ca Ca H H H H Ca Ca H H H H Ca Ca H H H H Ca Ca H H Tb N Tb N Tb N Tb N Tb N Tb N Tb N Tb N Tb N Tb N Tb N Tb N Tb N Tb N Tb N Tb N Tb N Tb N", "substrate_atoms": 42, "positions_from_the_learned_potential_A": [[2.66, 5.53, 7.4], [2.66, 2.77, 7.63], [0.89, 4.23, 8.24], [2.66, 0.72, 8.58], [0.89, 6.34, 9.13], [0.89, 2.2, 9.73], [2.66, 4.6, 10.07], [2.66, 0.49, 10.81], [0.88, 5.99, 11.33], [2.66, 2.64, 11.42], [0.89, 3.86, 12.03], [0.89, 1.19, 12.68], [2.66, 5.57, 13.0], [2.66, 2.89, 13.69], [0.89, 4.14, 14.25], [2.66, 0.76, 14.38], [0.89, 6.28, 14.94], [0.89, 2.19, 15.63], [2.66, 4.57, 15.94], [2.66, 0.49, 16.63], [0.89, 6.0, 17.2], [2.66, 2.62, 17.32], [0.89, 3.87, 17.88], [0.89, 1.19, 18.57], [2.66, 5.57, 18.89], [2.66, 2.89, 19.57], [0.89, 4.14, 20.14], [2.66, 0.76, 20.26], [0.89, 6.28, 20.82], [0.89, 2.19, 21.51], [2.66, 4.57, 21.83], [2.66, 0.47, 22.5], [0.88, 6.03, 23.07], [2.66, 2.6, 23.17], [0.89, 3.88, 23.7], [0.89, 1.19, 24.45], [2.66, 5.59, 24.84], [2.66, 2.96, 25.39], [0.89, 4.14, 25.89], [2.66, 0.85, 26.3], [0.89, 6.18, 26.79], [0.89, 2.16, 26.9], [0.89, 2.5, 48.6], [2.66, 0.81, 48.56], [2.66, 0.82, 46.22], [0.88, 2.51, 46.24], [0.89, 5.89, 43.78], [2.66, 0.82, 43.78], [2.66, 0.82, 41.31], [0.89, 5.89, 41.31], [0.89, 2.51, 38.85], [2.66, 0.82, 38.85], [2.66, 0.82, 36.38], [0.89, 2.51, 36.38], [0.89, 2.51, 33.91], [2.66, 0.82, 33.91], [2.66, 0.81, 31.46], [0.88, 2.5, 31.48], [0.89, 2.5, 29.08], [2.66, 0.81, 29.06], [0.89, 5.89, 48.6], [2.66, 4.19, 48.56], [2.66, 4.2, 46.22], [0.88, 5.89, 46.24], [0.89, 2.51, 43.78], [2.66, 4.2, 43.78], [2.66, 4.2, 41.31], [0.89, 2.51, 41.31], [0.89, 5.89, 38.85], [2.66, 4.2, 38.85], [2.66, 4.2, 36.38], [0.89, 5.89, 36.38], [0.89, 5.89, 33.91], [2.66, 4.2, 33.91], [2.66, 4.2, 31.47], [0.88, 5.89, 31.47], [0.89, 5.89, 29.06], [2.66, 4.2, 29.08]], "relaxed_positions_A": [[2.66, 5.53, 7.4], [2.66, 2.77, 7.63], [0.89, 4.23, 8.24], [2.66, 0.72, 8.58], [0.89, 6.34, 9.13], [0.89, 2.2, 9.73], [2.66, 4.6, 10.07], [2.66, 0.49, 10.81], [0.88, 5.99, 11.33], [2.66, 2.64, 11.42], [0.89, 3.86, 12.03], [0.89, 1.19, 12.68], [2.66, 5.57, 13.0], [2.66, 2.89, 13.69], [0.89, 4.14, 14.25], [2.66, 0.76, 14.38], [0.89, 6.28, 14.94], [0.89, 2.19, 15.63], [2.66, 4.57, 15.94], [2.66, 0.49, 16.63], [0.89, 6.0, 17.2], [2.66, 2.62, 17.32], [0.89, 3.87, 17.88], [0.89, 1.19, 18.57], [2.66, 5.57, 18.89], [2.66, 2.89, 19.57], [0.89, 4.14, 20.14], [2.66, 0.76, 20.26], [0.89, 6.28, 20.82], [0.89, 2.19, 21.51], [2.66, 4.57, 21.83], [2.66, 0.48, 22.5], [0.89, 6.04, 23.07], [2.66, 2.61, 23.18], [0.89, 3.88, 23.7], [0.89, 1.21, 24.45], [2.66, 5.59, 24.82], [2.66, 2.96, 25.4], [0.89, 4.13, 25.89], [2.66, 0.85, 26.31], [0.89, 6.18, 26.81], [0.89, 2.15, 26.91], [0.89, 2.5, 48.65], [2.65, 0.81, 48.61], [2.66, 0.81, 46.27], [0.88, 2.5, 46.29], [0.89, 5.89, 43.83], [2.66, 0.81, 43.83], [2.66, 0.81, 41.36], [0.89, 5.89, 41.36], [0.89, 2.5, 38.89], [2.66, 0.81, 38.89], [2.66, 0.81, 36.43], [0.89, 2.5, 36.43], [0.89, 2.5, 33.96], [2.66, 0.81, 33.96], [2.66, 0.81, 31.5], [0.89, 2.5, 31.5], [0.89, 2.5, 29.09], [2.66, 0.81, 29.09], [0.89, 5.88, 48.65], [2.65, 4.19, 48.61], [2.66, 4.2, 46.27], [0.88, 5.88, 46.29], [0.89, 2.5, 43.83], [2.66, 4.19, 43.83], [2.66, 4.19, 41.36], [0.89, 2.5, 41.36], [0.89, 5.89, 38.89], [2.66, 4.19, 38.89], [2.66, 4.19, 36.43], [0.89, 5.89, 36.43], [0.89, 5.89, 33.96], [2.66, 4.19, 33.96], [2.66, 4.2, 31.5], [0.89, 5.89, 31.49], [0.89, 5.89, 29.08], [2.66, 4.2, 29.09]], "largest_force_eV_per_A": 0.038}, "run_times": ["structure search with the learned potential PET-MAD and D3 (78 atoms): 111 s on 16 vCPUs (AMD EPYC).", "r²SCAN+rVV10 potentials and edges of a bulk crystal in our DFT code, 2 runs (2 to 12 atoms): 4 s each on 16 vCPUs (AMD EPYC).", "HSE06 band edges of a bulk crystal in our DFT code (12 atoms): 5 s on 16 vCPUs (AMD EPYC).", "HSE06 band edges of a bulk crystal in our DFT code (2 atoms): 8 s on 16 vCPUs (AMD EPYC).", "r²SCAN+rVV10 relaxation of a slab in our DFT code, 3 runs (36 to 78 atoms): 31 to 149 s each on 16 vCPUs (AMD EPYC).", "r²SCAN+rVV10 single point of a slab in our DFT code, 3 runs (36 to 78 atoms): 12 to 57 s each on 16 vCPUs (AMD EPYC)."]}